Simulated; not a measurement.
{"material": "amorphous Al₆₈Si₂₆Ti₆ oxide", "family": "silicate, aluminate and oxynitride glasses", "design": {"Al": 68, "Mg": 0, "Sr": 0, "La": 0, "Y": 0, "Sc": 0, "Ta": 0, "Ti": 6, "nitrogen": 0}, "nominal_atomic_percent": {"Al": 25.56, "Si": 9.77, "Ti": 2.26, "O": 62.41}, "method": "One small cell of this glass, which a learned potential quenched from the melt. r²SCAN in the DFT code relaxed the atoms without spin, in a cell whose volume the potential had set, and HSE06 was run on the result. A gap lies between a cell's highest filled and lowest empty levels at Γ, so tail and defect states count. The formation energy is from the elements' crystals and O₂ and N₂ molecules, with no correction. The quench is many orders of magnitude faster than any real melt's, and the glass has no hydrogen or pores, so a deposited film may be denser or lighter. This composition may crystallise or unmix when it is really melted.", "check_against_measurements": "None of these values has been checked against measurements.", "atoms_in_the_cell": {"Al": 20, "O": 48, "Si": 8, "Ti": 1}, "shows_crystalline_order": false, "formation_energy_ev_per_atom": -3.033, "r2scan_gap_ev": 2.241, "hse06_gap_ev": 3.613, "relaxation": {"converged": true, "steps": 6, "energy_change_ev": -0.081, "largest_force_left_ev_per_angstrom": 0.035}, "structure_from_the_learned_potential": {"cubic_cell_side_angstrom": 9.881, "positions_angstrom": {"Al": [[3.104, 0.39, 1.916], [5.489, 2.004, 9.702], [0.355, 9.558, 1.617], [8.158, 2.033, 0.593], [6.035, 5.558, 6.712], [4.504, 1.487, 6.574], [4.993, 8.388, 7.479], [1.956, 4.7, 3.492], [3.948, 7.821, 9.802], [2.253, 9.821, 7.904], [9.682, 4.767, 1.03], [6.192, 7.114, 2.627], [6.957, 0.359, 5.505], [7.232, 7.333, 0.157], [5.157, 5.265, 9.814], [8.438, 2.208, 7.85], [1.186, 2.154, 9.854], [9.568, 9.595, 6.189], [2.018, 5.314, 8.955], [9.427, 6.773, 2.725]], "O": [[0.697, 5.373, 2.508], [7.678, 6.87, 3.582], [0.881, 0.074, 5.036], [4.132, 1.683, 1.379], [3.512, 6.04, 9.715], [8.725, 3.424, 1.392], [0.774, 6.493, 8.758], [1.483, 1.073, 1.455], [7.118, 2.408, 8.985], [3.149, 0.393, 3.648], [0.645, 8.91, 7.52], [6.017, 1.957, 5.547], [1.2, 3.935, 4.994], [0.771, 8.8, 0.116], [5.981, 5.188, 8.344], [2.106, 1.455, 8.62], [4.822, 6.918, 6.357], [5.661, 7.879, 9.061], [9.452, 1.741, 9.241], [1.204, 4.029, 0.061], [6.957, 0.209, 3.745], [5.632, 9.579, 6.424], [3.113, 3.887, 2.539], [4.738, 1.454, 8.283], [3.628, 8.763, 1.28], [7.666, 6.004, 6.19], [6.025, 6.239, 1.118], [3.375, 8.517, 8.271], [5.067, 3.669, 0.627], [0.224, 8.328, 2.8], [5.592, 3.148, 3.181], [8.256, 8.559, 5.598], [8.717, 0.569, 1.711], [2.391, 4.782, 7.367], [9.686, 6.268, 4.819], [7.887, 3.591, 4.531], [3.069, 0.324, 6.323], [5.599, 4.54, 5.413], [3.04, 5.434, 4.852], [9.088, 3.641, 7.058], [3.53, 2.856, 5.905], [2.787, 8.006, 5.022], [6.881, 8.486, 1.649], [8.709, 6.311, 1.098], [8.366, 0.963, 6.563], [4.876, 6.995, 3.693], [6.547, 1.228, 1.153], [8.376, 7.941, 8.844]], "Si": [[7.202, 0.13, 2.179], [2.437, 9.621, 4.906], [4.428, 3.126, 2.07], [3.913, 6.876, 4.946], [8.263, 7.033, 5.117], [2.607, 4.122, 5.959], [6.255, 3.312, 4.646], [0.104, 7.94, 8.833]], "Ti": [[9.179, 4.421, 5.501]]}}, "structure_relaxed_by_dft": {"cubic_cell_side_angstrom": 9.881, "positions_angstrom": {"Al": [[3.113, 0.38, 1.928], [5.498, 2.007, 9.69], [0.361, 9.572, 1.617], [8.155, 2.052, 0.593], [6.035, 5.553, 6.727], [4.494, 1.48, 6.577], [4.984, 8.404, 7.488], [1.943, 4.696, 3.501], [3.945, 7.824, 9.81], [2.247, 9.831, 7.904], [9.671, 4.764, 1.03], [6.195, 7.125, 2.626], [6.952, 0.355, 5.49], [7.236, 7.347, 0.141], [5.159, 5.272, 9.816], [8.431, 2.197, 7.858], [1.19, 2.149, 9.841], [9.562, 9.573, 6.19], [2.012, 5.318, 8.956], [9.44, 6.788, 2.697]], "O": [[0.697, 5.376, 2.505], [7.687, 6.873, 3.577], [0.869, 0.046, 5.026], [4.126, 1.685, 1.381], [3.521, 6.041, 9.705], [8.686, 3.448, 1.405], [0.771, 6.498, 8.761], [1.5, 1.071, 1.447], [7.116, 2.447, 8.985], [3.153, 0.375, 3.658], [0.638, 8.918, 7.526], [6.019, 1.959, 5.553], [1.203, 3.915, 5.002], [0.78, 8.808, 0.124], [6.008, 5.172, 8.357], [2.09, 1.479, 8.582], [4.829, 6.909, 6.376], [5.654, 7.877, 9.059], [9.447, 1.751, 9.246], [1.189, 4.028, 0.056], [6.96, 0.213, 3.73], [5.623, 9.571, 6.403], [3.11, 3.888, 2.55], [4.749, 1.434, 8.28], [3.637, 8.755, 1.295], [7.676, 5.965, 6.176], [6.037, 6.247, 1.115], [3.375, 8.53, 8.282], [5.061, 3.674, 0.632], [0.234, 8.335, 2.788], [5.588, 3.147, 3.184], [8.239, 8.541, 5.606], [8.721, 0.579, 1.694], [2.409, 4.757, 7.378], [9.692, 6.267, 4.826], [7.88, 3.598, 4.553], [3.066, 0.317, 6.319], [5.593, 4.54, 5.424], [3.052, 5.421, 4.857], [9.071, 3.662, 7.073], [3.532, 2.848, 5.89], [2.785, 7.995, 5.023], [6.89, 8.495, 1.642], [8.724, 6.328, 1.079], [8.366, 0.96, 6.552], [4.881, 6.999, 3.703], [6.546, 1.23, 1.141], [8.376, 7.955, 8.833]], "Si": [[7.217, 0.14, 2.166], [2.435, 9.608, 4.91], [4.419, 3.123, 2.067], [3.922, 6.869, 4.961], [8.277, 7.014, 5.108], [2.607, 4.107, 5.967], [6.237, 3.313, 4.654], [0.106, 7.954, 8.847]], "Ti": [[9.162, 4.415, 5.517]]}}, "run_times": ["a learned potential's quench at 7 K/ps in LAMMPS, 4 melts to a run, 4 runs (399 atoms): 2,547 to 2,585 s each on 4 vCPUs (AMD EPYC).", "a learned potential's quench of 6 small cells in LAMMPS (80 atoms): 162 s on 4 vCPUs (AMD EPYC).", "r²SCAN relaxation, 6 runs (77 to 80 atoms): 14 to 54 s each on 16 vCPUs (AMD EPYC, Intel Xeon).", "r²SCAN single point, 6 runs (77 to 80 atoms): 4 to 8 s each on 16 vCPUs (AMD EPYC, Intel Xeon).", "HSE06 single point, 6 runs (77 to 80 atoms): 11 to 18 s each on 16 vCPUs (AMD EPYC)."]}